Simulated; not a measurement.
{"formula": "Li2Pd3Ge", "space_group": "P-3m1", "property": "Bader charges", "method": {"name": "r²SCAN, with Bader's analysis of the density", "program": "our DFT code", "known_error": "In our tests on over 100 crystals, our DFT code's and VASP's mean charges of an element differed by 0.01 e in the median, and by about 0.3 e at most, in perchlorates, where our DFT code's match a calculation with all the electrons."}, "notes": ["Sites are numbered by element in the order of the structure's list, and are given only where an element's atoms differ by 0.05 e or more.", "A Bader charge is not an oxidation state: in a salt it's usually smaller, and in an alloy it also counts how the atoms share the space.", "Our own script averages the atoms' charges, and gives any maximum of the density on a bond between two like atoms of a non-metal or metalloid to those atoms.", "Electrons between the atoms, as in an electride, count as an atom's unless the density has a maximum there."], "caution": "The crystal's structure or ground state is in some doubt; see the notes after the results.", "structure": {"cell": {"a": 4.257, "c": 5.119}, "sites": [["Li", "2d", "1/3", "2/3", 0.1577], ["Pd", "1a", 0, 0, 0], ["Pd", "2d", "1/3", "2/3", 0.6587], ["Ge", "1b", 0, 0, 0.5]], "relaxed_in": "r²SCAN", "starting_structure": "a guess, made by putting other elements into another crystal's structure, and relaxing or resizing it with learned potentials"}, "values": {"mean_charges_e": {"Li": 0.85, "Pd": -0.65, "Ge": 0.25}, "charges_of_unlike_sites_e": {"Pd1": -0.73, "Pd2": -0.61}, "mean_basin_volumes_Å3": {"Li": 3.0, "Pd": 20.0, "Ge": 14.2}}, "ground_state": {"method": "r²SCAN", "program": "our DFT code", "energy_above_hull_meV_per_atom": 0, "magnetic_order": "none"}, "notes_on_the_results": {"notes": ["The remaining notes are on the crystal's structure and ground state.", "Learned potentials relaxed some other structures of this formula and put them higher, and DFT didn't calculate them, so one may still be lower."]}, "run_times": {"this_property": ["Our DFT code, r²SCAN single point with Bader charges (6 atoms, 1,152 k-points): 8 s on 4 vCPUs (AMD EPYC)."]}}